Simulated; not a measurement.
{"subject": "Segregation of Zr to the Σ7 (111) twist boundary of Cu (fcc)", "series": ["Guests at the Σ7 (111) twist boundary of Cu (fcc), in which the guest changes", "Zr at the grain boundaries of Cu (fcc), in which the boundary changes", "Zr at the Σ7 (111) twist boundary of fcc metals, in which the host changes"], "method": "Plane-wave PAW r²SCAN, at a cutoff of 450 eV, with no spin–orbit coupling, zero-point energy or entropy. The periodic cell has 273 sites and one guest for every 1.16 nm² of the boundary, 11.6 Å from its images. Its size is fixed, and its second boundary, whose atoms are held, is 14.6 Å away. The learned potential PET-MAD proposed forms at the boundary from 43 starts. r²SCAN relaxed 7 of those forms, mostly the likeliest to be lowest. The perfect crystal, in a cell of 108 sites, was searched likewise. The starts had the guest both on sites and in holes, and an atom that it replaces goes to the perfect crystal. The boundary has more symmetry than the whole cell, so some of the forms that were relaxed may be near copies. Only the lowest of any that match is listed. A guest beside a vacancy wasn't tried, and a large one may lie lower there. Relaxations ran to 0.015 eV/Å, looser than the program's default, on 4 k-points with a Gaussian smearing of 0.25 eV. Each energy is a single point on 20 k-points, at a smearing of 0.15 eV, with a search for lower electronic states, extrapolated to no smearing. In those the program solves a few k-points and interpolates to the rest, which isn't its default, and the search's trials take a coarser mesh. The other cells' meshes are about as dense. The other methods are such single points on r²SCAN's lowest structures, scaled to their own volume of Cu: PBEsol (360 eV, lengths × 0.9964) and RPBE (360 eV, lengths × 1.0269). Neighbours are an element's atoms up to 1.25 times as far as its nearest. A segregation energy is a form's energy less that of the guest's lowest form in the perfect crystal, so a negative one means that the boundary binds it. Whether the guest would dissolve or precipitate isn't tested.", "known_errors": "In our tests on 14 cases in metals, twice the area moved the lowest segregation energy by 0.04 eV on average (6% of the mean size, and at most 0.20 eV), and the change in the work of separation by 0.05 eV on average (5% of the mean size, and at most 0.39 eV). Harder searches on other potentials found a form over 0.05 eV lower, in the bulk or at the boundary, in none of 40 random cases, and on the faces in 1 of 40.", "lab_check": "This sort missed its lab check, of segregation energies in metals. Differences between guests' enthalpies in one metal were off by 0.43 eV, or 139% of their measured size. The median of three of our higher-energy boundaries stood for a polycrystal. Ours is the lowest site's energy at 0 K, while a measurement is made hot, and averages over many sites.", "clean_boundary": {"method": "r²SCAN", "crystal": "fcc", "sigma": 7, "disorientation_deg": 38.21, "energy_J_m2": 0.41, "excess_volume_A": 0.11, "work_of_separation_J_m2": 2.73, "roomiest_hole_radius_A": 1.83, "roomiest_hole_radius_in_the_bulk_A": 1.79, "repeat_in_coincidence_cells": 1, "found_by": "A search of 3,445 trials on interatomic potentials, ranked by the learned PET-MAD, varied the grains' slide, the boundary's number of atoms and its repeat, at the crystal's composition. r²SCAN relaxed the lowest candidates, and this is the lowest of those that ended soundly, or the simplest that ties with it. Another form lies within 3% of its energy."}, "in_the_perfect_crystal": [{"form": "in place of Cu", "r²SCAN": {"site_without_the_guest": {"neighbours": "12 Cu at a mean 2.53 Å", "Voronoi_volume_A3": 11.4}, "guest_to_neighbours_A": {"Cu": [2.63, 2.63, 2.63, 2.63, 2.63, 2.63, 2.63, 2.63, 2.63, 2.63, 2.63, 2.63]}, "guest_Voronoi_volume_A3": 12.9, "largest_move_of_the_host_A": 0.11, "guest_Bader_charge_e": 1.51}}], "at_the_boundary": [{"form": "in place of Cu, 1.1 Å from the plane (the roomiest site)", "r²SCAN": {"site_without_the_guest": {"neighbours": "10 Cu at a mean 2.51 Å", "Voronoi_volume_A3": 11.9}, "guest_off_that_site_A": 0.31, "guest_to_neighbours_A": {"Cu": [2.45, 2.66, 2.66, 2.67, 2.67, 2.68, 2.68, 2.73, 2.74, 2.74, 2.98, 3.06]}, "guest_Voronoi_volume_A3": 14.0, "largest_move_of_the_host_A": 0.42, "guest_Bader_charge_e": 1.58, "segregation_energy_eV": -0.59}}, {"form": "in place of Cu, 1.1 Å from the plane", "r²SCAN": {"site_without_the_guest": {"neighbours": "11 Cu at a mean 2.54 Å", "Voronoi_volume_A3": 11.8}, "guest_to_neighbours_A": {"Cu": [2.46, 2.64, 2.66, 2.66, 2.67, 2.68, 2.68, 2.73, 2.73, 2.73, 2.94, 2.99]}, "guest_Voronoi_volume_A3": 13.9, "largest_move_of_the_host_A": 0.42, "guest_Bader_charge_e": 1.57, "segregation_energy_eV": -0.54}}, {"form": "in place of Cu, 1.1 Å from the plane", "r²SCAN": {"site_without_the_guest": {"neighbours": "11 Cu at a mean 2.54 Å", "Voronoi_volume_A3": 11.8}, "guest_to_neighbours_A": {"Cu": [2.46, 2.64, 2.65, 2.66, 2.66, 2.68, 2.68, 2.72, 2.73, 2.73, 2.91, 3.06, 3.07]}, "guest_Voronoi_volume_A3": 13.9, "largest_move_of_the_host_A": 0.42, "guest_Bader_charge_e": 1.57, "segregation_energy_eV": -0.54}}, {"form": "in place of Cu, 3.1 Å from the plane (the tightest site)", "r²SCAN": {"site_without_the_guest": {"neighbours": "12 Cu at a mean 2.53 Å", "Voronoi_volume_A3": 11.4}, "guest_to_neighbours_A": {"Cu": [2.62, 2.62, 2.63, 2.63, 2.63, 2.63, 2.64, 2.64, 2.65, 2.65, 2.65, 2.65]}, "guest_Voronoi_volume_A3": 12.9, "largest_move_of_the_host_A": 0.15, "guest_Bader_charge_e": 1.5, "segregation_energy_eV": -0.08}}], "lowest_form": {"segregation_energy_eV": {"r²SCAN": -0.59, "PBEsol": -0.56, "RPBE": -0.47}, "agreement": "The methods agree on the sign. In r²SCAN, PBEsol and RPBE the boundary binds the guest. They span 0.12 eV, or 20% of the largest."}, "cohesion": {"method": "The cell is parted at the weakest cut that was found for the clean boundary (others may be as weak) by 13 Å of vacuum, with a dipole correction, and relaxed. The change in the work of separation is the guest's energy on the faces less that in its lowest form at the boundary (Rice and Wang's measure), so a positive one strengthens it and a negative one embrittles it. This is ideal brittle parting, with no plasticity, and it matters only as far as the guest gathers there. r²SCAN relaxed 2 of the potential's forms on the faces.", "lab_check": "This sort passed its lab check, of the sign of a guest's effect on cohesion in metals. Most of those measurements are loose, and the size of the change is unchecked.", "with_the_guest_in_its_lowest_form_on_or_just_under_either_face": {"form": "in place of Cu, 0.4 Å beyond the outermost plane of a face", "r²SCAN": {"site_without_the_guest": {"neighbours": "9 Cu at a mean 2.52 Å"}, "guest_off_that_site_A": 0.44, "guest_to_neighbours_A": {"Cu": [2.65, 2.65, 2.65, 2.65, 2.65, 2.65, 2.83, 2.84, 2.84]}, "largest_move_of_the_host_A": 0.11, "guest_Bader_charge_e": 1.45, "change_in_work_function_eV": -0.24, "segregation_energy_eV": -0.38}, "change_in_work_of_separation_eV_per_guest": {"r²SCAN": 0.21, "PBEsol": 0.24, "RPBE": 0.46}, "at_this_coverage": {"r²SCAN": {"J_m2": 0.03, "percent_of_the_clean_work": 1.1}}, "agreement": "The methods agree on the sign. In r²SCAN, PBEsol and RPBE it raises the work of separation of the boundary. They span 0.25 eV, or 54% of the largest."}, "with_the_guest_left_where_that_cut_finds_it": "the same form"}, "structure": {"about": "The lowest form at the boundary, relaxed in r²SCAN, in Å, from the guest outwards. The boundary is normal to z.", "cell": [[10.034, 5.793, 0.0], [-10.034, 5.793, 0.0], [0.919, 1.847, 27.057]], "atoms": "Zr 0.00 0.00 0.00; Cu -0.02 -0.32 2.43; Cu 2.01 1.73 -0.19; Cu -0.52 2.60 -0.20; Cu -1.98 -1.77 -0.26; Cu 0.51 -2.61 -0.24; Cu -2.52 0.86 -0.23; Cu 2.52 -0.87 -0.21; Cu 1.47 0.31 -2.29; Cu -0.48 -1.39 -2.31; Cu -0.97 1.14 -2.29; Cu 0.50 2.18 1.97; Cu -1.85 1.41 2.00; Cu 2.36 0.52 1.94; Cu -2.40 -1.03 1.96; Cu 1.85 -1.92 1.91; Cu -0.56 -2.72 1.93; Cu 1.91 -2.17 -2.27; Cu -2.85 -0.53 -2.27; Cu 0.95 2.76 -2.26; Cu 2.82 -3.31 -0.19; Cu -0.51 1.16 4.17; Cu 4.29 0.77 -0.24; Cu -4.29 -0.80 -0.19; Cu 1.50 4.10 -0.22; Cu -1.45 -4.12 -0.19; Cu -2.82 3.36 -0.20; Cu 1.51 -0.58 4.17; Cu -0.01 -3.86 -2.29; Cu -2.40 -3.05 -2.30; Cu 3.36 1.97 -2.28; Cu -3.36 1.98 -2.28; Cu 3.85 -0.53 -2.30; Cu -1.44 3.62 -2.29; Cu -1.46 3.84 1.93; Cu -1.04 -1.46 4.18; Cu 2.80 3.02 1.95; Cu 0.96 -1.06 -4.34; Cu -1.43 -0.24 -4.34; Cu 0.48 1.42 -4.34; Cu -4.29 0.53 1.94; Cu 4.24 -1.06 1.97; Cu 1.89 1.90 4.04; Cu -2.87 0.27 4.04; Cu -2.85 -3.61 1.94; Cu 1.46 -4.35 1.97; Cu 0.93 -3.02 4.02; Cu -0.95 5.02 -0.19; Cu -4.84 1.70 -0.17; Cu -3.92 -3.33 -0.20; Cu 3.88 3.38 -0.20; Cu 0.94 -5.07 -0.22; Cu 4.88 -1.69 -0.23; Cu 0.90 4.75 1.97; Cu -0.96 -2.73 -4.37; Cu 2.89 0.60 -4.36; Cu -1.92 2.26 -4.36; Cu -3.89 3.01 1.94; Cu 4.80 1.41 1.98; Cu -0.02 3.59 4.03; Cu -2.42 2.77 4.03; Cu -4.79 -1.96 1.93; Cu 3.83 0.27 4.04; Cu 3.34 -2.24 4.02; Cu -3.38 -2.24 4.01; Cu -4.77 -2.17 -2.28; Cu 4.29 -3.01 -2.27; Cu -5.23 0.31 -2.28; Cu 0.49 5.24 -2.29; Cu 1.43 -3.54 -4.34; Cu -1.45 -3.89 4.03; Cu -3.34 -1.89 -4.34; Cu 3.34 -1.89 -4.34; Cu -3.81 0.60 -4.34; Cu 2.39 3.07 -4.34; Cu 0.01 3.89 -4.34; Cu 0.94 0.80 6.15; Cu 5.73 1.14 -2.31; Cu -1.45 -0.03 6.15; Cu 0.47 -1.69 6.15; Cu 0.00 0.06 -6.41; Cu 2.36 4.39 4.04; Cu 4.27 2.75 4.02; Cu -4.78 1.90 4.03; Cu -5.26 -0.58 4.03; Cu -6.68 0.05 -0.29; Cu 6.70 0.06 -0.30; Cu -0.98 2.49 6.14; Cu 6.22 -1.35 -2.31; Cu -0.47 -5.21 -4.35; Cu -2.86 -4.38 -4.36; Cu 5.26 -0.23 -4.36; Cu 2.89 -0.86 6.15; Cu -4.31 3.08 -4.35; Cu 4.78 2.26 -4.35; Cu -6.20 2.18 1.97; Cu 0.48 -2.42 -6.41; Cu -1.91 -1.60 -6.41; Cu 2.39 -0.77 -6.40; Cu -2.38 0.89 -6.40; Cu 1.92 1.71 -6.40; Cu -0.47 2.54 -6.40; Cu -1.96 -2.54 6.15; Cu 6.66 -0.33 2.02; Cu -6.71 -0.33 2.02; Cu 1.41 3.28 6.10; Cu 5.71 -1.41 4.04; Cu 3.33 1.62 6.10; Cu -3.35 1.63 6.10; Cu -3.83 -0.86 6.10; Cu -5.73 -1.05 -4.34; Cu 2.37 -3.33 6.10; Cu -0.02 -4.16 6.10; Cu 6.20 1.09 4.04; Cu -7.16 -1.36 -2.29; Cu -6.21 1.42 -4.34; Cu 2.87 -3.25 -6.40; Cu -1.43 -4.09 -6.42; Cu -4.29 -0.77 -6.40; Cu 4.31 0.89 -6.42; Cu 1.44 4.20 -6.40; Cu -2.87 3.37 -6.42; Cu -0.49 4.96 6.10; Cu -2.88 4.12 6.11; Cu 5.25 -0.03 6.11; Cu -7.66 1.14 -2.29; Cu 0.96 -4.91 -6.41; Cu -3.82 -3.25 -6.41; Cu 4.77 -2.52 6.10; Cu 4.78 -1.60 -6.41; Cu -4.77 1.71 -6.40; Cu -0.02 -0.32 8.20; Cu 3.81 4.11 6.09; Cu -7.18 1.09 4.04; Cu -5.75 0.80 6.10; Cu 8.14 0.29 -2.30; Cu 0.46 2.17 8.19; Cu -1.93 1.34 8.18; Cu 2.37 0.51 8.18; Cu -0.47 -1.30 -8.47; Cu 1.44 0.35 -8.46; Cu -0.95 1.18 -8.46; Cu -2.41 -1.15 8.19; Cu 1.90 -1.97 8.18; Cu -0.50 -2.80 8.18; Cu 5.70 2.45 6.10; Cu 7.65 -1.06 -4.36; Cu 1.92 -2.13 -8.47; Cu -2.86 -0.47 -8.46; Cu 0.97 2.83 -8.46; Cu 8.12 -0.57 4.03; Cu 2.85 2.99 8.16; Cu -1.45 3.84 8.18; Cu -8.12 -0.24 -4.35; Cu -6.21 -2.42 -6.40; Cu -4.32 0.51 8.16; Cu -6.68 0.06 -6.40; Cu 6.69 0.06 -6.42; Cu 0.01 -3.79 -8.47; Cu -2.38 -2.96 -8.47; Cu 3.83 -0.47 -8.46; Cu 9.08 0.55 1.95; Cu 4.30 -1.15 8.19; Cu -3.34 2.01 -8.47; Cu 3.35 2.01 -8.47; Cu -1.43 3.66 -8.47; Cu 1.42 -4.45 8.16; Cu 0.94 4.65 8.17; Cu -3.83 2.99 8.17; Cu 4.76 1.33 8.16; Cu -4.79 -1.97 8.16; Cu 7.63 0.79 6.11; Cu 2.40 -4.61 -8.46; Cu -4.77 -2.13 -8.47; Cu 4.31 -2.96 -8.47; Cu -5.25 0.35 -8.46; Cu -8.14 -0.03 6.10; Cu -0.50 1.04 10.24; Cu 5.74 1.19 -8.47; Cu 1.42 -0.60 10.25; Cu -9.57 0.29 4.03; Cu -0.97 -1.45 10.25; Cu -6.23 2.16 8.17; Cu 6.67 -0.32 8.18; Cu -6.71 -0.32 8.16; Cu 1.88 1.88 10.24; Cu 6.21 -1.30 -8.48; Cu -1.43 -0.17 -10.51; Cu 0.95 -1.01 -10.53; Cu -2.90 0.23 10.23; Cu 0.49 1.47 -10.53; Cu 0.95 -3.08 10.22; Cu -2.39 2.72 10.23; Cu -0.01 3.55 10.25; Cu 3.80 0.23 10.23; Cu -0.94 -2.67 -10.54; Cu 2.87 0.64 -10.51; Cu -1.90 2.32 -10.53; Cu 3.34 -2.25 10.25; Cu -3.36 -2.25 10.25; Cu -1.47 -3.91 10.24; Cu 7.13 2.16 8.18; Cu 9.08 -0.77 -6.41; Cu -7.16 -1.30 -8.47; Cu -3.32 -1.84 -10.51; Cu 1.45 -3.48 -10.53; Cu 3.37 -1.84 -10.51; Cu -3.82 0.64 -10.51; Cu 0.02 3.95 -10.51; Cu 2.40 3.12 -10.54; Cu 2.38 4.35 10.24; Cu 4.30 2.71 10.22; Cu -4.81 1.88 10.24; Cu -5.27 -0.60 10.23; Cu -0.48 -5.15 -10.51; Cu -2.86 -4.32 -10.53; Cu 8.13 0.35 -8.47; Cu 5.26 -0.16 -10.52; Cu 5.73 -1.45 10.25; Cu 0.45 6.02 10.22; Cu 6.19 1.04 10.23; Cu -5.74 -1.01 -10.53; Cu 9.06 0.52 8.17; Cu -5.24 -3.48 -10.53; Cu 5.75 -2.67 -10.54; Cu -6.20 1.47 -10.53; Cu -1.51 -0.10 12.27; Cu 0.92 0.74 12.32; Cu 0.51 -1.72 12.32; Cu -0.92 2.37 12.27; Cu -7.19 1.04 10.22; Cu -0.01 0.13 -12.61; Cu 2.82 -0.86 12.31; Cu -1.93 -2.54 12.34; Cu -9.55 -0.48 -8.46; Cu -1.85 -1.49 -12.55; Cu 2.40 -0.78 -12.54; Cu 3.34 1.65 12.25; Cu -3.35 1.65 12.25; Cu -2.44 0.98 -12.56; Cu 1.42 3.25 12.34; Cu 0.49 -2.38 -12.63; Cu 1.89 1.74 -12.60; Cu -0.42 2.59 -12.60; Cu -0.01 -4.14 12.25; Cu -3.87 -0.86 12.31; Cu 2.43 -3.42 12.27; Cu 7.64 -1.01 -10.53; Cu 8.11 -0.60 10.24; Cu -4.29 -0.78 -12.54; Cu -0.52 4.93 12.31; Cu -2.84 4.07 12.32; Cu -8.12 -0.17 -10.52; Cu 4.25 0.98 -12.56; Cu -1.45 -4.05 -12.60; Cu 5.18 -0.10 12.27; Cu 2.92 -3.20 -12.60; Cu -2.86 3.42 -12.63; Cu 0.90 -4.81 -12.56; Cu 4.84 -1.49 -12.55; Cu 3.85 4.08 12.32; Cu -3.77 -3.20 -12.60; Cu -4.80 1.74 -12.60; Cu -5.77 0.74 12.32; Cu 1.84 5.69 12.27; Cu 5.77 2.37 12.27; Cu -5.27 3.25 12.34; Cu -6.20 -2.38 -12.63; Cu 6.68 0.13 -12.61; Cu -6.70 0.13 -12.61; Cu 7.61 0.74 12.32; Cu -8.54 -1.49 -12.55; Cu 9.09 -0.78 -12.54"}, "run_times": ["relaxations with the learned potential PET-MAD, which propose the guest's sites, 3 runs (108 to 273 atoms): 88 to 644 s each on 16 vCPUs (AMD EPYC, Intel Xeon).", "r²SCAN relaxation, 4 runs (108 to 109 atoms): 95 to 267 s each on 8 vCPUs (AMD EPYC).", "r²SCAN single point, with a search for lower electronic states, in the DFT code, 2 runs (108 atoms): 354 to 514 s each on 16 vCPUs (AMD EPYC).", "PBEsol stresses of the perfect crystal, for its lattice, in the DFT code (1 atoms): 4 s on 16 vCPUs (AMD EPYC).", "PBEsol single point, with a search for lower electronic states, in the DFT code, 2 runs (108 atoms): 319 to 585 s each on 8 vCPUs (AMD EPYC).", "RPBE stresses of the perfect crystal, for its lattice, in the DFT code (1 atoms): 5 s on 16 vCPUs (AMD EPYC).", "RPBE single point, with a search for lower electronic states, in the DFT code, 2 runs (108 atoms): 466 to 680 s each on 8 vCPUs (AMD EPYC, Intel Xeon).", "r²SCAN relaxation, 9 runs (273 atoms): 207 to 730 s each on 32 vCPUs (AMD EPYC, Intel Xeon).", "r²SCAN single point, with a search for lower electronic states, in the DFT code, 8 runs (273 atoms): 1,208 to 2,284 s each on 32 vCPUs (AMD EPYC, Intel Xeon).", "PBEsol single point, with a search for lower electronic states, in the DFT code, 2 runs (273 atoms): 56 to 60 s each on one H100.", "PBEsol single point, with a search for lower electronic states, in the DFT code, 2 runs (273 atoms): 43 to 69 s each on one H200.", "RPBE single point, with a search for lower electronic states, in the DFT code, 2 runs (273 atoms): 54 to 67 s each on one H100.", "RPBE single point, with a search for lower electronic states, in the DFT code, 2 runs (273 atoms): 49 to 71 s each on one H200.", "r²SCAN relaxation (273 atoms): 20 s on one H200.", "r²SCAN relaxation, 3 runs (273 atoms): 21 to 28 s each on one H100.", "r²SCAN single point, with a search for lower electronic states, in the DFT code (273 atoms): 140 s on one H200.", "r²SCAN single point, with a search for lower electronic states, in the DFT code, 2 runs (273 atoms): 127 to 136 s each on one H100."]}